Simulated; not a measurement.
{"material": "C2/m Ga₂O₃(100) on P-4m2 AlInP₂(100) [zincblende (110)]", "family": "junctions of semiconductors and insulators", "design": {"substrate": "AlInP2", "film": "Ga2O3", "fit": 1}, "method": "One abrupt interface between two stoichiometric slabs in vacuum, at 0 K, with the film strained to the substrate. Indices are on the axes of each space group's standard setting. Each crystal was relaxed beforehand in r²SCAN+rVV10 in VASP. The learned potential PET-MAD ranked its faces and endings, and with D3 chose the arrangement, and but for magnetic metals and some other magnets set the film's thinning and inner displacements and each slab's far face, which DFT holds as they are. r²SCAN+rVV10 in our DFT code (PAW, 480 eV, dipole correction) relaxed up to 6 Å on each side of the interface, and the same atoms of each slab alone, for up to three pairs of endings. The values are those of the pair with the highest work of separation less the cost of its two cuts, which is the potential's less what the bare slabs gain in DFT. Band edges are those of the unstrained bulk crystals in HSE06, plus any spin–orbit shift from r²SCAN in VASP, lined up by the atoms' potentials in each slab's middle, and followed to the interface along any field there.", "check_against_measurements": {"summary": "The valence offsets were compared with published measurements on 103 pairs, whatever face was measured, and the conduction offsets on 40, many of them derived from measured gaps. They were 0.91 and 0.93 eV off (root mean square). Half of the valence offsets were within 0.38 eV, but 19 missed by over 1 eV, and the worst by 3.9 eV. Sorted afterwards, those with a face that is said to be made neutral by a partly filled plane, or with a warning of a field, did no better than predicting no change, and those with a gap of over 6 eV were about 1.2 eV off. The work and the dipole are unchecked. About a fifth of the library was added after this comparison: most of its magnets, ordered alloys and semimetals, every crystal of over 24 atoms, and those with Pr, Nd or a noble gas.", "properties": {"valence offset": {"bar": "missed, with a mean error in a change of 0.92 eV, against a bar of 0.35 and 1.76 for predicting no change", "least_change_taken_as_resolved": "0.95 eV"}, "conduction offset": {"bar": "missed, with a mean error in a change of 0.70 eV, against a bar of 0.35 and 1.42 for predicting no change", "least_change_taken_as_resolved": "0.95 eV"}}}, "known_limit": "Our DFT code often warns that a k-mesh, which is shifted off Γ, lacks the crystal's symmetry. For 107 bulk crystals with that warning, the HSE06 gaps were within 0.1 eV of VASP's. Its effect on the slabs is untested.", "warnings": ["Under this face, AlInP₂'s ordered cell has planes with unlike shares of In and Al, where a random alloy's are alike. So its bare levels and the values belong to this ordering and ending, and needn't be the alloy's.", "AlInP₂ is a small ordered cell, which stands for a crystal whose mixed atoms are usually disordered. Its gap and band edges may differ from a random one's by a few tenths of an eV.", "Nothing tests how far the two crystals would react in time, or whether this interface could be grown. Other faces, endings or oxygen contents can give very different values."], "substrate": {"formula": "AlInP2", "space_group": "P-4m2", "lattice_lengths_A": [4.0, 4.0, 5.688], "face": "(100)", "cells_in_the_ending": 1, "outer_planes_before_relaxing": "AlP, InP at 2.0 Å", "on_the_relaxed_bare_face": "each element's outermost atom lies at a depth of 0.0 Å for P, 0.7 Å for Al and 2.1 Å for In", "hse06_gap_eV": 2.19, "r2scan_rvv10_gap_without_spin_orbit_coupling_eV": 1.84, "spin_orbit_coupling_included": true, "bare_ionisation_energy_eV": 5.95, "bare_electron_affinity_eV": 3.76}, "film": {"formula": "Ga2O3", "space_group": "C2/m", "lattice_lengths_A": [12.235, 3.04, 5.807], "face": "(100)", "cells_in_the_ending": 1, "outer_planes_before_relaxing": "GaO₂, Ga at 1.0 Å, O₂ at 2.1 Å", "on_the_relaxed_bare_face": "each element's outermost atom lies at a depth of 0.0 Å for O and 0.3 Å for Ga", "note": "The lattice lengths are the unstrained crystal's, and the bare levels the strained film's.", "hse06_gap_eV": 4.17, "r2scan_rvv10_gap_without_spin_orbit_coupling_eV": 2.97, "spin_orbit_coupling_included": true, "bare_ionisation_energy_eV": 8.21, "bare_electron_affinity_eV": 4.04}, "fit": "4 cells of Ga₂O₃(100) on 3 of AlInP₂(100), with [001] along [001], in 68.2 Å² and 220 atoms; the film is strained by −1.3% and −2.1% in the plane and +2.1% along its normal", "values": {"valence_offset_eV": -2.87, "conduction_offset_eV": -0.89, "work_of_separation_J_per_m2": 0.76, "shortest_distance_across_A": 1.84, "interface_dipole_eV": -0.61, "alignment": "staggered (type II), with the lower conduction edge in Ga₂O₃ and the higher valence edge in AlInP₂"}, "standard_errors": {}, "definitions": {"valence_offset_eV": "The film's valence edge less the substrate's.", "conduction_offset_eV": "The film's conduction edge less the substrate's.", "work_of_separation_J_per_m2": "The energy to part the interface into two relaxed slabs, with the film still strained.", "shortest_distance_across_A": "The shortest distance between an atom of the substrate and one of the film.", "interface_dipole_eV": "How far joining raises the film's levels against the substrate's, from where a common vacuum level puts them."}, "search": ["the learned potential PET-MAD, with D3's dispersion, relaxed 32 placings of 2 pairs of endings, and has a work of separation of 0.78 J/m² for this one", "AlInP₂ ends, before relaxing and in one cell of its face, in AlP, InP at 2.0 Å", "Ga₂O₃ ends, before relaxing and in one cell of its face, in GaO₂, Ga at 1.0 Å, O₂ at 2.1 Å", "AlInP₂'s indices are on its ordered cell's axes, and its (100) is the (110) face of its parent zincblende"], "other_endings": ["in the same DFT with AlInP₂ ending in InP, AlP at 2.0 Å, which ranks 0.26 J/m² behind: valence offset −2.16 eV, conduction offset −0.18 eV, dipole +0.27 eV and work of separation 0.49 J/m², with a bare ionisation energy of 5.78 eV for AlInP₂ and O–In nearest across (its joined cell's furthest atom, of In, moved 0.37 Å)"], "bonding": "shortest distance across 1.84 Å (O–Al, the film's atom first); contacts within 1.17 times their covalent radii and 0.7 Å of both atoms' shortest: O–Al 4.4 per nm² at 1.84–1.86 Å, Ga–P 4.4 per nm² at 2.31–2.65 Å", "structure": {"cell_A": [[0.0, 5.688, 0.0], [-11.999, 0.0, 0.0], [0.0, 0.0, 56.0]], "symbols": "In P Al P In P Al P In P Al P In P Al P In P Al P In P Al P In P Al P In P Al P In P Al P In P Al P In P Al P In P Al P In P Al P In P Al P In P Al P O O Ga Ga O O Ga Ga O O O O Ga Ga O O Ga Ga O O O O Ga Ga O O Ga Ga O O O O Ga Ga O O Ga Ga O O O O Ga Ga O O Ga Ga O O O O Ga Ga O O Ga Ga O O O O Ga Ga O O Ga Ga O O O O Ga Ga O O Ga Ga O O O O Ga Ga O O Ga Ga O O O O Ga Ga O O Ga Ga O O O O Ga Ga O O Ga Ga O O O O Ga Ga O O Ga Ga O O O O Ga Ga O O Ga Ga O O O O Ga Ga O O Ga Ga O O O O Ga Ga O O Ga Ga O O O O Ga Ga O O Ga Ga O O", "substrate_atoms": 60, "positions_from_the_learned_potential_A": [[-8.01, 5.27, 7.3], [-6.0, 3.94, 6.72], [-6.0, 2.82, 8.81], [-8.0, 1.53, 8.86], [-8.0, 5.67, 10.9], [-6.0, 4.11, 10.85], [-6.0, 2.84, 12.87], [-8.0, 1.55, 12.87], [-8.0, 0.0, 14.86], [-6.0, 4.14, 14.86], [-6.0, 2.84, 16.86], [-8.0, 1.55, 16.86], [-8.0, 0.0, 18.86], [-6.0, 4.14, 18.86], [-6.01, 2.82, 20.86], [-8.02, 1.57, 20.84], [-8.0, 5.64, 22.78], [-6.01, 4.15, 22.81], [-5.98, 2.79, 24.74], [-7.95, 1.6, 24.64], [-4.01, 5.27, 7.3], [-2.0, 3.94, 6.72], [-2.0, 2.82, 8.81], [-4.0, 1.53, 8.86], [-4.0, 5.67, 10.9], [-2.0, 4.11, 10.85], [-2.0, 2.84, 12.87], [-4.0, 1.55, 12.87], [-4.0, 0.0, 14.86], [-2.0, 4.14, 14.86], [-2.0, 2.84, 16.86], [-4.0, 1.55, 16.86], [-4.0, 0.0, 18.86], [-2.0, 4.14, 18.86], [-1.98, 2.85, 20.89], [-3.99, 1.57, 20.83], [-3.99, 5.59, 22.73], [-1.98, 4.13, 22.91], [-2.13, 2.74, 24.88], [-4.09, 1.5, 24.6], [-0.01, 5.27, 7.3], [-10.0, 3.94, 6.72], [-10.0, 2.82, 8.81], [-0.0, 1.53, 8.86], [-12.0, 5.67, 10.9], [-10.0, 4.11, 10.85], [-10.0, 2.84, 12.87], [0.0, 1.55, 12.87], [0.0, 0.0, 14.86], [-10.0, 4.14, 14.86], [-10.0, 2.84, 16.86], [0.0, 1.55, 16.86], [0.0, 0.0, 18.86], [-10.0, 4.14, 18.86], [-10.02, 2.86, 20.89], [-0.0, 1.54, 20.85], [-0.01, 0.03, 22.91], [-10.02, 4.18, 22.89], [-9.95, 2.79, 24.85], [-11.99, 1.62, 24.79], [-10.64, 1.49, 49.28], [-10.64, 3.98, 49.26], [-9.14, 2.74, 49.0], [-10.64, 5.59, 48.34], [-9.14, 5.6, 47.26], [-9.14, 2.71, 47.1], [-10.64, 2.74, 46.06], [-0.14, 5.5, 45.3], [-10.64, 4.31, 45.16], [-10.64, 1.18, 45.09], [-9.14, 0.03, 43.25], [-0.14, 2.61, 43.15], [-10.64, 1.41, 43.08], [-9.14, 4.18, 42.21], [-10.64, 4.21, 41.16], [-10.64, 1.27, 41.13], [-9.14, 1.3, 40.07], [-10.64, 4.07, 39.21], [-9.14, 2.87, 39.14], [-9.14, 5.45, 39.04], [-10.64, 4.29, 37.18], [-10.64, 1.18, 37.09], [-9.14, 5.67, 37.01], [-10.64, 2.75, 36.15], [-9.14, 2.78, 35.09], [-9.14, 5.53, 35.06], [-10.64, 5.56, 34.01], [-0.14, 2.64, 33.14], [-10.64, 1.44, 33.07], [-10.64, 4.02, 32.97], [-9.08, 2.86, 31.1], [-0.13, 5.46, 31.08], [-10.61, 4.28, 31.02], [-9.08, 1.34, 30.06], [-10.62, 1.32, 29.1], [-10.58, 4.11, 29.12], [-9.22, 4.15, 27.93], [-10.79, 1.24, 27.17], [-9.3, 0.04, 26.99], [-9.59, 2.86, 26.65], [-1.64, 1.49, 49.28], [-1.64, 3.98, 49.26], [-0.14, 2.74, 49.0], [-1.64, 5.59, 48.34], [-0.14, 5.6, 47.26], [-0.14, 2.71, 47.1], [-1.64, 2.74, 46.06], [-3.14, 5.5, 45.3], [-1.64, 4.31, 45.16], [-1.64, 1.18, 45.09], [-0.14, 0.03, 43.25], [-3.14, 2.61, 43.15], [-1.64, 1.41, 43.08], [-0.14, 4.18, 42.21], [-1.64, 4.21, 41.16], [-1.64, 1.27, 41.13], [-0.14, 1.3, 40.07], [-1.64, 4.07, 39.21], [-0.14, 2.87, 39.14], [-0.14, 5.45, 39.04], [-1.64, 4.29, 37.18], [-1.64, 1.18, 37.09], [-0.14, 5.67, 37.01], [-1.64, 2.75, 36.15], [-0.14, 2.78, 35.09], [-0.14, 5.53, 35.06], [-1.64, 5.56, 34.01], [-3.14, 2.64, 33.14], [-1.64, 1.44, 33.07], [-1.64, 4.02, 32.97], [-0.13, 2.9, 31.15], [-3.21, 5.47, 31.05], [-1.67, 4.29, 31.03], [-0.12, 1.35, 30.19], [-1.67, 1.35, 29.21], [-1.7, 4.12, 29.14], [-0.14, 4.11, 28.2], [-1.56, 1.27, 27.35], [-0.2, 5.62, 27.2], [-0.16, 2.54, 27.32], [-4.64, 1.49, 49.28], [-4.64, 3.98, 49.26], [-3.14, 2.74, 49.0], [-4.64, 5.59, 48.34], [-3.14, 5.6, 47.26], [-3.14, 2.71, 47.1], [-4.64, 2.74, 46.06], [-6.14, 5.5, 45.3], [-4.64, 4.31, 45.16], [-4.64, 1.18, 45.09], [-3.14, 0.03, 43.25], [-6.14, 2.61, 43.15], [-4.64, 1.41, 43.08], [-3.14, 4.18, 42.21], [-4.64, 4.21, 41.16], [-4.64, 1.27, 41.13], [-3.14, 1.3, 40.07], [-4.64, 4.07, 39.21], [-3.14, 2.87, 39.14], [-3.14, 5.45, 39.04], [-4.64, 4.29, 37.18], [-4.64, 1.18, 37.09], [-3.14, 5.67, 37.01], [-4.64, 2.75, 36.15], [-3.14, 2.78, 35.09], [-3.14, 5.53, 35.06], [-4.64, 5.56, 34.01], [-6.14, 2.64, 33.14], [-4.64, 1.44, 33.07], [-4.64, 4.02, 32.97], [-3.2, 2.88, 31.13], [-6.15, 5.46, 30.84], [-4.65, 4.24, 30.94], [-3.23, 1.34, 30.13], [-4.63, 1.43, 28.87], [-4.59, 4.12, 28.92], [-3.05, 4.19, 27.93], [-4.61, 1.17, 26.89], [-3.02, 0.12, 27.07], [-2.66, 2.88, 26.66], [-7.64, 1.49, 49.28], [-7.64, 3.98, 49.26], [-6.14, 2.74, 49.0], [-7.64, 5.59, 48.34], [-6.14, 5.6, 47.26], [-6.14, 2.71, 47.1], [-7.64, 2.74, 46.06], [-9.14, 5.5, 45.3], [-7.64, 4.31, 45.16], [-7.64, 1.18, 45.09], [-6.14, 0.03, 43.25], [-9.14, 2.61, 43.15], [-7.64, 1.41, 43.08], [-6.14, 4.18, 42.21], [-7.64, 4.21, 41.16], [-7.64, 1.27, 41.13], [-6.14, 1.3, 40.07], [-7.64, 4.07, 39.21], [-6.14, 2.87, 39.14], [-6.14, 5.45, 39.04], [-7.64, 4.29, 37.18], [-7.64, 1.18, 37.09], [-6.14, 5.67, 37.01], [-7.64, 2.75, 36.15], [-6.14, 2.78, 35.09], [-6.14, 5.53, 35.06], [-7.64, 5.56, 34.01], [-9.14, 2.64, 33.14], [-7.64, 1.44, 33.07], [-7.64, 4.02, 32.97], [-6.15, 2.86, 31.02], [-9.07, 5.47, 31.0], [-7.63, 4.23, 30.92], [-6.15, 1.35, 29.92], [-7.66, 1.41, 28.82], [-7.65, 4.1, 28.86], [-6.1, 4.14, 27.89], [-7.71, 1.04, 26.89], [-6.13, 0.02, 26.93], [-5.9, 2.84, 26.59]], "relaxed_positions_A": [[-8.01, 5.27, 7.3], [-6.0, 3.94, 6.72], [-6.0, 2.82, 8.81], [-8.0, 1.53, 8.86], [-8.0, 5.67, 10.9], [-6.0, 4.11, 10.85], [-6.0, 2.84, 12.87], [-8.0, 1.55, 12.87], [-8.0, 0.0, 14.86], [-6.0, 4.14, 14.86], [-6.0, 2.84, 16.86], [-8.0, 1.55, 16.86], [-8.0, 0.0, 18.86], [-6.0, 4.14, 18.86], [-6.0, 2.82, 20.85], [-8.02, 1.57, 20.84], [-7.99, 5.66, 22.78], [-6.01, 4.16, 22.82], [-5.96, 2.82, 24.76], [-7.93, 1.62, 24.66], [-4.01, 5.27, 7.3], [-2.0, 3.94, 6.72], [-2.0, 2.82, 8.81], [-4.0, 1.53, 8.86], [-4.0, 5.67, 10.9], [-2.0, 4.11, 10.85], [-2.0, 2.84, 12.87], [-4.0, 1.55, 12.87], [-4.0, 0.0, 14.86], [-2.0, 4.14, 14.86], [-2.0, 2.84, 16.86], [-4.0, 1.55, 16.86], [-4.0, 0.0, 18.86], [-2.0, 4.14, 18.86], [-1.97, 2.85, 20.89], [-3.98, 1.57, 20.83], [-3.98, 5.59, 22.71], [-1.97, 4.13, 22.93], [-2.14, 2.75, 24.9], [-4.09, 1.49, 24.6], [-0.01, 5.27, 7.3], [-10.0, 3.94, 6.72], [-10.0, 2.82, 8.81], [-0.0, 1.53, 8.86], [-12.0, 5.67, 10.9], [-10.0, 4.11, 10.85], [-10.0, 2.84, 12.87], [0.0, 1.55, 12.87], [0.0, 0.0, 14.86], [-10.0, 4.14, 14.86], [-10.0, 2.84, 16.86], [0.0, 1.55, 16.86], [0.0, 0.0, 18.86], [-10.0, 4.14, 18.86], [-10.02, 2.86, 20.89], [0.0, 1.54, 20.87], [-0.0, 0.04, 22.92], [-10.0, 4.19, 22.91], [-9.94, 2.82, 24.86], [-11.98, 1.65, 24.81], [-10.64, 1.48, 49.3], [-10.64, 3.97, 49.28], [-9.14, 2.72, 49.02], [-10.64, 5.57, 48.36], [-9.14, 5.59, 47.28], [-9.14, 2.7, 47.12], [-10.64, 2.73, 46.08], [-0.15, 5.49, 45.31], [-10.64, 4.3, 45.18], [-10.64, 1.17, 45.11], [-9.14, 0.02, 43.27], [-0.14, 2.6, 43.17], [-10.64, 1.39, 43.1], [-9.14, 4.16, 42.23], [-10.64, 4.19, 41.17], [-10.64, 1.26, 41.15], [-9.14, 1.29, 40.09], [-10.64, 4.06, 39.23], [-9.14, 2.86, 39.15], [-9.14, 5.44, 39.05], [-10.64, 4.28, 37.2], [-10.64, 1.17, 37.1], [-9.14, 5.65, 37.03], [-10.64, 2.74, 36.17], [-9.14, 2.77, 35.11], [-9.14, 5.52, 35.08], [-10.64, 5.55, 34.02], [-0.14, 2.63, 33.16], [-10.64, 1.43, 33.09], [-10.64, 4.01, 32.99], [-9.09, 2.85, 31.14], [-0.13, 5.45, 31.11], [-10.62, 4.27, 31.03], [-9.09, 1.32, 30.07], [-10.62, 1.3, 29.12], [-10.59, 4.1, 29.15], [-9.23, 4.14, 27.95], [-10.8, 1.23, 27.15], [-9.3, 0.04, 27.03], [-9.61, 2.87, 26.67], [-1.65, 1.48, 49.3], [-1.64, 3.97, 49.28], [-0.14, 2.72, 49.02], [-1.64, 5.57, 48.36], [-0.14, 5.59, 47.28], [-0.14, 2.7, 47.12], [-1.64, 2.73, 46.08], [-3.15, 5.49, 45.31], [-1.65, 4.3, 45.18], [-1.64, 1.17, 45.11], [-0.14, 0.02, 43.27], [-3.14, 2.6, 43.17], [-1.64, 1.39, 43.1], [-0.14, 4.16, 42.23], [-1.64, 4.19, 41.17], [-1.64, 1.26, 41.15], [-0.14, 1.29, 40.09], [-1.64, 4.06, 39.23], [-0.14, 2.86, 39.15], [-0.14, 5.44, 39.05], [-1.64, 4.28, 37.2], [-1.64, 1.17, 37.1], [-0.14, 5.65, 37.03], [-1.64, 2.74, 36.17], [-0.14, 2.77, 35.11], [-0.14, 5.52, 35.08], [-1.64, 5.55, 34.02], [-3.14, 2.63, 33.16], [-1.64, 1.43, 33.09], [-1.64, 4.01, 32.99], [-0.13, 2.88, 31.18], [-3.21, 5.46, 31.09], [-1.67, 4.29, 31.04], [-0.12, 1.34, 30.18], [-1.68, 1.32, 29.23], [-1.7, 4.11, 29.17], [-0.15, 4.1, 28.21], [-1.57, 1.26, 27.35], [-0.21, 5.6, 27.22], [-0.17, 2.51, 27.39], [-4.65, 1.48, 49.3], [-4.64, 3.97, 49.28], [-3.14, 2.72, 49.02], [-4.64, 5.57, 48.36], [-3.14, 5.59, 47.28], [-3.14, 2.7, 47.12], [-4.64, 2.73, 46.08], [-6.15, 5.49, 45.31], [-4.65, 4.3, 45.18], [-4.64, 1.17, 45.11], [-3.14, 0.02, 43.27], [-6.14, 2.6, 43.17], [-4.64, 1.39, 43.1], [-3.14, 4.16, 42.23], [-4.64, 4.19, 41.17], [-4.64, 1.26, 41.15], [-3.14, 1.29, 40.09], [-4.64, 4.06, 39.23], [-3.14, 2.86, 39.15], [-3.14, 5.44, 39.05], [-4.64, 4.28, 37.2], [-4.64, 1.17, 37.1], [-3.14, 5.65, 37.03], [-4.64, 2.74, 36.17], [-3.14, 2.77, 35.11], [-3.14, 5.52, 35.08], [-4.64, 5.55, 34.02], [-6.14, 2.63, 33.16], [-4.64, 1.43, 33.09], [-4.64, 4.01, 32.99], [-3.2, 2.86, 31.17], [-6.15, 5.45, 30.88], [-4.65, 4.23, 30.94], [-3.24, 1.32, 30.14], [-4.63, 1.41, 28.9], [-4.59, 4.11, 28.96], [-3.06, 4.18, 27.95], [-4.62, 1.16, 26.88], [-3.04, 0.11, 27.11], [-2.64, 2.89, 26.68], [-7.64, 1.48, 49.3], [-7.64, 3.97, 49.28], [-6.14, 2.72, 49.02], [-7.64, 5.57, 48.36], [-6.14, 5.59, 47.28], [-6.14, 2.7, 47.12], [-7.64, 2.73, 46.08], [-9.14, 5.49, 45.31], [-7.64, 4.3, 45.18], [-7.64, 1.17, 45.11], [-6.14, 0.02, 43.27], [-9.14, 2.6, 43.17], [-7.64, 1.39, 43.1], [-6.14, 4.16, 42.23], [-7.64, 4.19, 41.17], [-7.64, 1.26, 41.15], [-6.14, 1.29, 40.09], [-7.64, 4.06, 39.23], [-6.14, 2.86, 39.15], [-6.14, 5.44, 39.05], [-7.64, 4.28, 37.2], [-7.64, 1.17, 37.1], [-6.14, 5.65, 37.03], [-7.64, 2.74, 36.17], [-6.14, 2.77, 35.11], [-6.14, 5.52, 35.08], [-7.64, 5.55, 34.02], [-9.14, 2.63, 33.16], [-7.64, 1.43, 33.09], [-7.64, 4.01, 32.99], [-6.15, 2.84, 31.06], [-9.07, 5.45, 31.04], [-7.63, 4.22, 30.92], [-6.16, 1.33, 29.93], [-7.67, 1.39, 28.85], [-7.65, 4.09, 28.9], [-6.1, 4.13, 27.92], [-7.72, 1.02, 26.89], [-6.13, 0.02, 26.98], [-5.86, 2.86, 26.61]], "largest_force_eV_per_A": 0.058}, "run_times": ["structure search with the learned potential PET-MAD and D3 (220 atoms): 397 s on 16 vCPUs (Intel Xeon).", "r²SCAN+rVV10 potentials and edges of a bulk crystal in our DFT code, 2 runs (4 to 10 atoms): 5 to 6 s each on 16 vCPUs (AMD EPYC).", "HSE06 band edges of a bulk crystal in our DFT code, 2 runs (4 to 10 atoms): 7 to 10 s each on 16 vCPUs (AMD EPYC).", "r²SCAN+rVV10 relaxation of a slab in our DFT code, 5 runs (60 to 220 atoms): 48 to 1,287 s each on 16 vCPUs (AMD EPYC).", "r²SCAN+rVV10 single point of a slab in our DFT code, 5 runs (60 to 220 atoms): 17 to 440 s each on 16 vCPUs (AMD EPYC, Intel Xeon)."]}